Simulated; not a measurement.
{"material": "R-3m Bi₂Se₃(0001) on P2₁/c Ba₃As₁₄(011)", "family": "junctions of semiconductors and insulators", "design": {"substrate": "Ba3As14", "film": "Bi2Se3", "fit": 1}, "method": "One abrupt interface between two stoichiometric slabs in vacuum, at 0 K, with the film strained to the substrate. Indices are on the axes of each space group's standard setting. Each crystal was relaxed beforehand in r²SCAN+rVV10 in VASP. The learned potential PET-MAD ranked its faces and endings, and with D3 chose the arrangement, and but for magnetic metals and some other magnets set the film's thinning and inner displacements and each slab's far face, which DFT holds as they are. r²SCAN+rVV10 in our DFT code (PAW, 480 eV, dipole correction) relaxed up to 6 Å on each side of the interface, and the same atoms of each slab alone, for up to three pairs of endings. The values are those of the pair with the highest work of separation less the cost of its two cuts, which is the potential's less what the bare slabs gain in DFT. Band edges are those of the unstrained bulk crystals in HSE06, plus any spin–orbit shift, lined up by the atoms' potentials in each slab's middle, and followed to the interface along any field there. The spin–orbit shifts of Bi₂Se₃ are HSE06's own, on that build. They're how far the whole zone's edges move, against the mean potential, when the coupling is turned on. The spin–orbit shifts of Ba₃As₁₄ are from r²SCAN in VASP.", "check_against_measurements": {"summary": "The valence offsets were compared with published measurements on 103 pairs, whatever face was measured, and the conduction offsets on 40, many of them derived from measured gaps. They were 0.91 and 0.93 eV off (root mean square). Half of the valence offsets were within 0.38 eV, but 19 missed by over 1 eV, and the worst by 3.9 eV. Sorted afterwards, those with a face that is said to be made neutral by a partly filled plane, or with a warning of a field, did no better than predicting no change, and those with a gap of over 6 eV were about 1.2 eV off. The work and the dipole are unchecked. About a fifth of the library was added after this comparison: most of its magnets, ordered alloys and semimetals, every crystal of over 24 atoms, and those with Pr, Nd or a noble gas.", "properties": {"valence offset": {"bar": "missed, with a mean error in a change of 0.92 eV, against a bar of 0.35 and 1.76 for predicting no change", "least_change_taken_as_resolved": "0.95 eV"}, "conduction offset": {"bar": "missed, with a mean error in a change of 0.70 eV, against a bar of 0.35 and 1.42 for predicting no change", "least_change_taken_as_resolved": "0.95 eV"}}}, "known_limit": "Our DFT code often warns that a k-mesh, which is shifted off Γ, lacks the crystal's symmetry. For 107 bulk crystals with that warning, the HSE06 gaps were within 0.1 eV of VASP's. Its effect on the slabs is untested.", "warnings": ["Only those faces of Ba₃As₁₄ that have small cells were tried, so it may have one of lower energy.", "Nothing tests how far the two crystals would react in time, or whether this interface could be grown. Other faces, endings or oxygen contents can give very different values."], "caution": "Some of these results are doubtful; see the notes after them.", "substrate": {"formula": "Ba3As14", "space_group": "P2_1/c", "lattice_lengths_A": [6.878, 13.681, 12.175], "face": "(011)", "cells_in_the_ending": 1, "outer_planes_before_relaxing": "As, BaAs at 1.3 Å, As at 1.7 Å, As at 2.1 Å (the cut goes through a plane of As₃, and leaves it partly filled, with As)", "on_the_relaxed_bare_face": "each element's outermost atom lies at a depth of 0.0 Å for As and 1.7 Å for Ba", "hse06_gap_eV": 1.72, "r2scan_rvv10_gap_without_spin_orbit_coupling_eV": 1.4, "spin_orbit_coupling_included": true, "bare_ionisation_energy_eV": 5.0, "bare_electron_affinity_eV": 3.29}, "film": {"formula": "Bi2Se3", "space_group": "R-3m", "lattice_lengths_A": [4.148, 4.148, 29.205], "face": "(0001)", "cells_in_the_ending": 1, "outer_planes_before_relaxing": "Se, Bi at 1.6 Å", "on_the_relaxed_bare_face": "each element's outermost atom lies at a depth of 0.0 Å for Se and 1.6 Å for Bi", "note": "The lattice lengths are the unstrained crystal's, and the bare levels the strained film's.", "hse06_gap_eV": null, "r2scan_rvv10_gap_without_spin_orbit_coupling_eV": 0.57, "spin_orbit_coupling_included": true, "bare_ionisation_energy_eV": null, "bare_electron_affinity_eV": null}, "fit": "8 cells of Bi₂Se₃(0001) on 1 of Ba₃As₁₄(011), with [10-10] along [100], in 116.8 Å² and 222 atoms; the film is strained by +2.4% and −4.2% in the plane and +1.2% along its normal", "values": {"valence_offset_eV": null, "conduction_offset_eV": null, "work_of_separation_J_per_m2": 0.18, "shortest_distance_across_A": 3.02, "interface_dipole_eV": null, "alignment": null}, "standard_errors": {"valence_offset_eV": null, "conduction_offset_eV": null, "interface_dipole_eV": null}, "definitions": {"valence_offset_eV": "The film's valence edge less the substrate's.", "conduction_offset_eV": "The film's conduction edge less the substrate's.", "work_of_separation_J_per_m2": "The energy to part the interface into two relaxed slabs, with the film still strained.", "shortest_distance_across_A": "The shortest distance between an atom of the substrate and one of the film.", "interface_dipole_eV": "How far joining raises the film's levels against the substrate's, from where a common vacuum level puts them.", "standard_errors": "Rough allowances for tied endings, a field in a slab, charge in r²SCAN's bands or a semimetal's gap on the k-mesh. They aren't statistical, and leave out the method's own error."}, "search": ["the learned potential PET-MAD, with D3's dispersion, relaxed 32 placings, and has a work of separation of 0.28 J/m² for this one", "Ba₃As₁₄ ends, before relaxing and in one cell of its face, in As, BaAs at 1.3 Å, As at 1.7 Å, As at 2.1 Å (the cut goes through a plane of As₃, and leaves it partly filled, with As)", "Bi₂Se₃ ends, before relaxing and in one cell of its face, in Se, Bi at 1.6 Å"], "other_endings": [], "bonding": "shortest distance across 3.02 Å (Se–As, the film's atom first); contacts within 1.17 times their covalent radii and 0.7 Å of both atoms' shortest: Se–Ba 1.7 per nm² at 3.44–3.54 Å", "structure": {"cell_A": [[6.878, 0.0, 0.0], [-0.032, 16.986, 0.0], [0.0, 0.0, 69.12]], "symbols": "As As Ba As As As As As As Ba As As As As As As Ba Ba As As As As As As Ba As As As As As As As Ba As As Ba As As As As As As As Ba As As As As As As Ba Ba As As As As As As Ba As As As As As As As Ba As As Ba As As As As As As As Ba As As As As As As Ba Ba As As As As As As Ba As As As As As As Ba As As Se Bi Se Bi Se Se Bi Se Bi Se Se Bi Se Bi Se Se Bi Se Bi Se Se Bi Se Bi Se Se Bi Se Bi Se Se Bi Se Bi Se Se Bi Se Bi Se Se Bi Se Bi Se Se Bi Se Bi Se Se Bi Se Bi Se Se Bi Se Bi Se Se Bi Se Bi Se Se Bi Se Bi Se Se Bi Se Bi Se Se Bi Se Bi Se Se Bi Se Bi Se Se Bi Se Bi Se Se Bi Se Bi Se Se Bi Se Bi Se Se Bi Se Bi Se Se Bi Se Bi Se Se Bi Se Bi Se Se Bi Se Bi Se", "substrate_atoms": 102, "positions_from_the_learned_potential_A": [[0.94, 2.5, 7.28], [6.22, 3.96, 8.18], [5.63, 0.56, 8.97], [2.52, 2.47, 9.1], [2.82, 4.84, 9.59], [4.04, 14.01, 9.88], [0.55, 5.48, 9.71], [6.31, 14.52, 10.39], [2.71, 15.9, 10.79], [4.67, 7.22, 11.04], [1.05, 1.83, 10.96], [6.26, 3.52, 10.71], [2.14, 9.66, 11.23], [4.32, 0.29, 11.95], [2.91, 13.7, 12.04], [5.96, 15.64, 12.55], [0.04, 12.0, 12.56], [3.44, 3.44, 12.63], [0.78, 8.17, 12.6], [3.75, 10.27, 12.88], [2.49, 6.64, 13.37], [4.5, 14.1, 13.76], [0.34, 3.55, 14.22], [5.64, 5.34, 14.28], [2.04, 16.48, 14.31], [4.06, 8.2, 14.33], [0.4, 9.34, 14.7], [6.09, 1.53, 15.07], [2.63, 10.1, 15.13], [0.81, 13.6, 15.42], [3.85, 2.16, 15.67], [4.25, 4.53, 16.11], [1.29, 6.47, 16.38], [6.15, 15.04, 16.57], [0.64, 2.86, 16.64], [5.49, 11.43, 16.84], [2.54, 13.37, 17.1], [2.93, 15.74, 17.55], [5.97, 4.3, 17.8], [4.15, 7.8, 18.09], [0.69, 16.37, 18.15], [6.39, 8.56, 18.52], [2.72, 9.7, 18.89], [4.74, 1.42, 18.91], [1.14, 12.56, 18.94], [6.44, 14.35, 19.0], [2.22, 3.76, 19.36], [4.27, 11.23, 19.93], [3.02, 7.59, 20.27], [5.99, 9.69, 20.65], [6.85, 5.97, 20.66], [3.39, 14.46, 20.66], [0.82, 2.24, 20.68], [3.8, 4.34, 21.05], [2.55, 0.7, 21.4], [4.59, 8.18, 21.97], [0.34, 14.57, 22.33], [5.64, 16.36, 22.39], [2.07, 10.52, 22.42], [4.09, 2.24, 22.44], [0.43, 3.37, 22.81], [6.09, 12.55, 23.18], [2.67, 4.13, 23.24], [0.84, 7.63, 23.53], [3.85, 13.18, 23.78], [4.25, 15.55, 24.22], [1.32, 0.5, 24.49], [6.18, 9.08, 24.68], [0.64, 13.88, 24.75], [5.53, 5.47, 24.95], [2.57, 7.4, 25.21], [2.96, 9.77, 25.66], [5.97, 15.32, 25.91], [4.18, 1.83, 26.2], [0.73, 10.41, 26.25], [6.42, 2.59, 26.63], [2.75, 3.73, 27.0], [4.74, 12.44, 27.02], [1.17, 6.59, 27.05], [6.47, 8.38, 27.1], [2.27, 14.78, 27.54], [4.32, 5.26, 28.02], [3.08, 1.62, 28.43], [6.04, 3.69, 28.74], [6.75, 16.92, 28.7], [3.44, 8.56, 28.64], [0.8, 13.33, 28.83], [3.84, 15.28, 29.27], [2.45, 11.72, 29.59], [4.7, 2.18, 30.1], [0.54, 8.77, 30.29], [5.68, 10.4, 30.44], [2.17, 4.43, 30.35], [4.01, 13.19, 30.67], [0.41, 14.59, 30.91], [6.41, 6.56, 30.44], [2.67, 15.15, 31.44], [4.24, 6.87, 31.51], [4.19, 9.34, 31.99], [0.93, 11.85, 32.62], [0.81, 7.53, 32.38], [5.46, 7.87, 33.48], [1.57, 5.58, 61.84], [3.91, 5.58, 60.28], [2.84, 7.71, 58.33], [5.21, 7.71, 56.4], [4.1, 5.58, 54.83], [2.83, 7.71, 52.04], [5.16, 7.71, 50.46], [4.04, 5.59, 48.51], [2.91, 7.71, 46.55], [5.25, 7.71, 44.98], [3.98, 5.59, 42.19], [2.87, 7.71, 40.61], [5.2, 7.72, 38.65], [4.16, 5.53, 36.72], [2.98, 7.7, 35.22], [1.58, 1.34, 61.84], [3.92, 1.34, 60.28], [2.84, 3.46, 58.33], [5.21, 3.46, 56.4], [4.11, 1.34, 54.83], [2.84, 3.46, 52.04], [5.17, 3.46, 50.46], [4.05, 1.34, 48.51], [2.92, 3.46, 46.55], [5.25, 3.46, 44.98], [3.99, 1.34, 42.19], [2.88, 3.46, 40.61], [5.25, 3.46, 38.63], [4.2, 1.34, 36.68], [3.07, 3.46, 35.09], [5.02, 3.46, 61.84], [0.48, 3.46, 60.28], [6.28, 5.58, 58.33], [1.77, 5.58, 56.4], [0.67, 3.46, 54.83], [6.27, 5.59, 52.04], [1.73, 5.59, 50.46], [0.61, 3.46, 48.51], [6.36, 5.58, 46.55], [1.81, 5.58, 44.98], [0.55, 3.46, 42.19], [6.31, 5.59, 40.61], [1.8, 5.6, 38.63], [0.75, 3.39, 36.71], [6.54, 5.5, 35.19], [1.56, 14.07, 61.84], [3.9, 14.08, 60.28], [2.82, 16.2, 58.33], [5.19, 16.2, 56.4], [4.09, 14.08, 54.83], [2.81, 16.2, 52.04], [5.15, 16.2, 50.46], [4.03, 14.08, 48.51], [2.9, 16.2, 46.55], [5.23, 16.2, 44.98], [3.97, 14.08, 42.19], [2.85, 16.2, 40.61], [5.24, 16.2, 38.61], [4.18, 14.15, 36.69], [3.08, 16.23, 35.1], [4.99, 16.2, 61.84], [0.46, 16.2, 60.28], [6.29, 1.34, 58.33], [1.78, 1.34, 56.4], [0.65, 16.2, 54.83], [6.28, 1.34, 52.04], [1.73, 1.34, 50.46], [0.58, 16.2, 48.51], [6.36, 1.34, 46.55], [1.82, 1.34, 44.98], [0.52, 16.2, 42.19], [6.32, 1.34, 40.61], [1.84, 1.3, 38.63], [0.74, 16.24, 36.68], [6.54, 1.33, 35.09], [1.57, 9.83, 61.84], [3.91, 9.83, 60.28], [2.83, 11.95, 58.33], [5.2, 11.95, 56.4], [4.1, 9.83, 54.83], [2.82, 11.96, 52.04], [5.15, 11.96, 50.46], [4.04, 9.83, 48.51], [2.9, 11.95, 46.55], [5.24, 11.95, 44.98], [3.97, 9.83, 42.19], [2.86, 11.96, 40.61], [5.24, 11.97, 38.62], [4.13, 9.83, 36.77], [3.08, 11.97, 35.14], [5.0, 11.95, 61.84], [0.46, 11.95, 60.28], [6.26, 14.08, 58.33], [1.75, 14.08, 56.4], [0.65, 11.95, 54.83], [6.26, 14.08, 52.04], [1.71, 14.08, 50.46], [0.59, 11.96, 48.51], [6.34, 14.08, 46.55], [1.8, 14.08, 44.98], [0.53, 11.96, 42.19], [6.3, 14.08, 40.61], [1.84, 14.11, 38.63], [0.74, 12.04, 36.82], [6.54, 14.05, 35.1], [5.01, 7.71, 61.84], [0.47, 7.71, 60.28], [6.27, 9.83, 58.33], [1.76, 9.83, 56.4], [0.66, 7.71, 54.83], [6.27, 9.83, 52.04], [1.72, 9.83, 50.46], [0.6, 7.71, 48.51], [6.35, 9.83, 46.55], [1.8, 9.83, 44.98], [0.54, 7.71, 42.19], [6.3, 9.83, 40.61], [1.81, 9.82, 38.63], [0.7, 7.65, 36.81], [6.56, 9.93, 35.21]], "relaxed_positions_A": [[0.94, 2.5, 7.28], [6.22, 3.96, 8.18], [5.63, 0.56, 8.97], [2.52, 2.47, 9.1], [2.82, 4.84, 9.59], [4.04, 14.01, 9.88], [0.55, 5.48, 9.71], [6.31, 14.52, 10.39], [2.71, 15.9, 10.79], [4.67, 7.22, 11.04], [1.05, 1.83, 10.96], [6.26, 3.52, 10.71], [2.14, 9.66, 11.23], [4.32, 0.29, 11.95], [2.91, 13.7, 12.04], [5.96, 15.64, 12.55], [0.04, 12.0, 12.56], [3.44, 3.44, 12.63], [0.78, 8.17, 12.6], [3.75, 10.27, 12.88], [2.49, 6.64, 13.37], [4.5, 14.1, 13.76], [0.34, 3.55, 14.22], [5.64, 5.34, 14.28], [2.04, 16.48, 14.31], [4.06, 8.2, 14.33], [0.4, 9.34, 14.7], [6.09, 1.53, 15.07], [2.63, 10.1, 15.13], [0.81, 13.6, 15.42], [3.85, 2.16, 15.67], [4.25, 4.53, 16.11], [1.29, 6.47, 16.38], [6.15, 15.04, 16.57], [0.64, 2.86, 16.64], [5.49, 11.43, 16.84], [2.54, 13.37, 17.1], [2.93, 15.74, 17.55], [5.97, 4.3, 17.8], [4.15, 7.8, 18.09], [0.69, 16.37, 18.15], [6.39, 8.56, 18.52], [2.72, 9.7, 18.89], [4.74, 1.42, 18.91], [1.14, 12.56, 18.94], [6.44, 14.35, 19.0], [2.22, 3.76, 19.36], [4.27, 11.23, 19.93], [3.02, 7.59, 20.27], [5.99, 9.69, 20.65], [6.85, 5.97, 20.66], [3.39, 14.46, 20.66], [0.82, 2.24, 20.68], [3.8, 4.34, 21.05], [2.55, 0.7, 21.4], [4.59, 8.18, 21.97], [0.34, 14.57, 22.33], [5.64, 16.36, 22.39], [2.07, 10.52, 22.42], [4.09, 2.24, 22.44], [0.43, 3.37, 22.81], [6.09, 12.55, 23.18], [2.67, 4.13, 23.24], [0.84, 7.63, 23.53], [3.85, 13.18, 23.78], [4.25, 15.55, 24.22], [1.32, 0.5, 24.49], [6.18, 9.08, 24.68], [0.64, 13.88, 24.75], [5.53, 5.47, 24.95], [2.57, 7.4, 25.21], [2.96, 9.77, 25.66], [5.97, 15.32, 25.91], [4.18, 1.83, 26.2], [0.73, 10.41, 26.25], [6.42, 2.59, 26.63], [2.75, 3.73, 27.0], [4.74, 12.44, 27.02], [1.17, 6.59, 27.05], [6.47, 8.38, 27.1], [2.23, 14.79, 27.59], [4.29, 5.32, 27.99], [3.04, 1.68, 28.43], [6.01, 3.72, 28.73], [6.72, 16.93, 28.78], [3.49, 8.55, 28.68], [0.79, 13.27, 28.85], [3.75, 15.33, 29.34], [2.52, 11.72, 29.53], [4.64, 2.28, 30.11], [0.62, 8.65, 30.34], [5.84, 10.42, 30.38], [2.0, 4.82, 30.33], [4.03, 13.21, 30.66], [0.35, 14.44, 30.94], [6.1, 6.73, 29.94], [2.58, 15.09, 31.5], [4.46, 6.92, 31.63], [4.37, 9.49, 32.02], [1.21, 11.58, 32.55], [1.14, 8.1, 32.6], [5.76, 8.0, 33.41], [1.7, 5.68, 62.01], [4.04, 5.69, 60.45], [2.96, 7.81, 58.5], [5.33, 7.81, 56.57], [4.23, 5.69, 54.99], [2.96, 7.81, 52.2], [5.29, 7.81, 50.63], [4.17, 5.69, 48.67], [3.04, 7.81, 46.72], [5.37, 7.81, 45.14], [4.11, 5.69, 42.35], [2.99, 7.81, 40.78], [5.36, 7.81, 38.84], [4.32, 5.65, 36.87], [3.21, 7.79, 35.35], [1.71, 1.44, 62.01], [4.05, 1.44, 60.45], [2.97, 3.56, 58.5], [5.34, 3.56, 56.57], [4.24, 1.44, 54.99], [2.96, 3.57, 52.2], [5.29, 3.56, 50.63], [4.18, 1.44, 48.67], [3.05, 3.56, 46.72], [5.38, 3.56, 45.14], [4.11, 1.44, 42.35], [3.0, 3.56, 40.78], [5.39, 3.54, 38.82], [4.33, 1.43, 36.84], [3.22, 3.56, 35.27], [5.14, 3.56, 62.01], [0.6, 3.56, 60.45], [6.4, 5.69, 58.5], [1.9, 5.69, 56.57], [0.79, 3.56, 54.99], [6.4, 5.69, 52.2], [1.85, 5.69, 50.63], [0.73, 3.57, 48.67], [6.48, 5.69, 46.72], [1.94, 5.69, 45.14], [0.67, 3.57, 42.35], [6.44, 5.69, 40.78], [1.93, 5.7, 38.8], [0.88, 3.52, 36.86], [6.68, 5.6, 35.31], [1.68, 14.18, 62.01], [4.02, 14.18, 60.45], [2.95, 16.3, 58.5], [5.31, 16.3, 56.57], [4.21, 14.18, 54.99], [2.94, 16.31, 52.2], [5.27, 16.3, 50.63], [4.15, 14.18, 48.67], [3.02, 16.3, 46.72], [5.36, 16.3, 45.14], [4.09, 14.18, 42.35], [2.98, 16.3, 40.78], [5.38, 16.3, 38.78], [4.31, 14.22, 36.84], [3.21, 16.31, 35.25], [5.12, 16.3, 62.01], [0.58, 16.3, 60.45], [6.41, 1.44, 58.5], [1.9, 1.44, 56.57], [0.77, 16.3, 54.99], [6.41, 1.44, 52.2], [1.86, 1.44, 50.63], [0.71, 16.31, 48.67], [6.49, 1.44, 46.72], [1.94, 1.44, 45.14], [0.65, 16.31, 42.35], [6.45, 1.44, 40.78], [1.97, 1.39, 38.82], [0.88, 16.31, 36.84], [6.67, 1.43, 35.26], [1.69, 9.93, 62.01], [4.03, 9.93, 60.45], [2.95, 12.06, 58.5], [5.32, 12.06, 56.57], [4.22, 9.93, 54.99], [2.95, 12.06, 52.2], [5.28, 12.06, 50.63], [4.16, 9.94, 48.67], [3.03, 12.06, 46.72], [5.36, 12.06, 45.14], [4.1, 9.94, 42.35], [2.99, 12.06, 40.78], [5.36, 12.08, 38.82], [4.29, 9.92, 36.93], [3.2, 12.05, 35.31], [5.13, 12.05, 62.01], [0.59, 12.06, 60.45], [6.39, 14.18, 58.5], [1.88, 14.18, 56.57], [0.78, 12.06, 54.99], [6.38, 14.18, 52.2], [1.84, 14.18, 50.63], [0.72, 12.06, 48.67], [6.46, 14.18, 46.72], [1.92, 14.18, 45.14], [0.66, 12.06, 42.35], [6.42, 14.18, 40.78], [1.96, 14.25, 38.84], [0.86, 12.12, 36.98], [6.67, 14.14, 35.27], [5.13, 7.81, 62.01], [0.6, 7.81, 60.45], [6.4, 9.93, 58.5], [1.89, 9.93, 56.57], [0.79, 7.81, 54.99], [6.39, 9.94, 52.2], [1.84, 9.93, 50.63], [0.72, 7.81, 48.67], [6.47, 9.93, 46.72], [1.93, 9.93, 45.14], [0.66, 7.81, 42.35], [6.43, 9.93, 40.78], [1.92, 9.91, 38.82], [0.88, 7.76, 36.89], [6.68, 10.05, 35.42]], "largest_force_eV_per_A": 0.032}, "notes_on_the_results": {"warnings": ["Ba₃As₁₄'s bare levels, and so the dipole, are those of its partly filled plane, and may be far from a real surface's. So may the line-up, where the crystals hardly bond.", "Over the whole zone, and with spin–orbit coupling, HSE06 leaves Bi₂Se₃ next to no gap, so it has no band edges to line up.", "The joined cell has rearranged, moving an atom of As in Ba₃As₁₄ by 1.5 Å, and another search could end elsewhere."], "why_null": "Values of valence_offset_eV, conduction_offset_eV, interface_dipole_eV, alignment, hse06_gap_eV, bare_ionisation_energy_eV and bare_electron_affinity_eV that aren't known to be sound are left out."}, "run_times": ["structure search with the learned potential PET-MAD and D3 (222 atoms): 292 s on 16 vCPUs (Intel Xeon).", "r²SCAN+rVV10 potentials and edges of a bulk crystal in our DFT code, 2 runs (5 to 34 atoms): 10 to 16 s each on 16 vCPUs (AMD EPYC, Intel Xeon).", "HSE06 band edges of a bulk crystal in our DFT code (34 atoms): 66 s on 60 vCPUs (Intel Xeon).", "HSE06 band edges of a bulk crystal in our DFT code (5 atoms): 9 s on 16 vCPUs (AMD EPYC).", "r²SCAN+rVV10 relaxation of a slab in our DFT code, 5 runs (102 to 222 atoms): 140 to 4,334 s each on 16 vCPUs (Intel Xeon).", "r²SCAN+rVV10 single point of a slab in our DFT code (222 atoms): 1,207 s on 60 vCPUs (Intel Xeon).", "r²SCAN+rVV10 single point of a slab in our DFT code, 2 runs (102 to 120 atoms): 241 to 434 s each on 16 vCPUs (Intel Xeon).", "HSE06 band edges of Ba₃As₁₄, at listed points and over the zone, in our DFT code (34 atoms): 49 s on 16 vCPUs (AMD EPYC).", "HSE06 band edges of Bi₂Se₃, at listed points and over the zone, in our DFT code (5 atoms): 15 s on 16 vCPUs (AMD EPYC).", "HSE06 band edges of Bi₂Se₃ over the zone, without and with spin–orbit coupling, each started from r²SCAN, in our DFT code (5 atoms): 351 s on 16 vCPUs (Intel Xeon)."]}